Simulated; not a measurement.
{"formula": "Sr3CaNb2O9", "space_group": "P2_1/c", "property": "effective masses", "method": {"name": "r²SCAN without spin–orbit coupling or phonons, as the bare bands' conductivity masses, averaged over each edge's carriers at 300 K", "program": "The DFT code and BoltzTraP2 26.3.1", "known_error": "We have no test on bands as narrow as its holes', whose masses depend strongly on the functional, and whose real carriers often hop as small polarons, while in our tests the electrons' masses of 12 semiconductors were 8% off HSE06's."}, "notes": ["A carrier's mass is the harmonic mean over directions.", "The distance to the next band is the least at one k-point, among the states within 0.1 eV of the edge.", "Coordinates of k are in the reciprocal axes of the conventional cell.", "The remaining notes are on the crystal's structure and ground state.", "In a wide-gap oxide of Ti, V, Nb, Ta, Mo or W, the gap in r²SCAN is typically 0 to 15% below the measured edge of absorption, by our tests."], "structure": {"cell": {"a": 14.235, "b": 5.816, "c": 9.972, "beta": 90.26}, "sites": [["Sr", "4e", 0.0863, 0.0376, 0.3362], ["Sr", "4e", 0.2523, 0.5334, 0.5088], ["Sr", "4e", 0.4077, 0.034, 0.667], ["Ca", "2a", 0, 0, 0], ["Ca", "2b", 0.5, 0, 0], ["Nb", "4e", 0.1627, 0.5057, 0.172], ["Nb", "4e", 0.3366, 0.0031, 0.3388], ["O", "4e", 0.0648, 0.1875, 0.6042], ["O", "4e", 0.0927, 0.7212, 0.6353], ["O", "4e", 0.1197, 0.0245, 0.8529], ["O", "4e", 0.2268, 0.5152, 0.9878], ["O", "4e", 0.2507, 0.2156, 0.2202], ["O", "4e", 0.2728, 0.7244, 0.2435], ["O", "4e", 0.3794, 0.2287, 0.9325], ["O", "4e", 0.4037, 0.6998, 0.9557], ["O", "4e", 0.435, 0.0211, 0.21]], "relaxed_in": "r²SCAN", "starting_structure": "a guess, made by putting other elements into another crystal's structure, and relaxing or resizing it with learned potentials"}, "values": {"electron_mass_mₑ": 1.3, "electron_masses_by_direction_mₑ": {"along b": 0.93, "at 15° from [101]": 1.3, "at 5° from [10−1]": 1.8}, "electron_density_of_states_mass_mₑ": 1.4, "effective_density_of_conduction_states_at_300_K_per_cm3": 4.4e+19, "conduction_bottom_at": "Γ", "distance_to_the_next_conduction_band_eV": 0.0, "hole_mass_mₑ": 13, "hole_masses_by_direction_mₑ": {"at 3° from the normal to the ab plane": 8.0, "along b": 11, "at 3° from a": 38}, "hole_density_of_states_mass_mₑ": 12, "effective_density_of_valence_states_at_300_K_per_cm3": 1e+21, "valence_top_at": "zone-boundary point k = (0.5, 0, 0)", "distance_to_the_next_valence_band_eV": 0.0}, "ground_state": {"method": "r²SCAN", "program": "dft", "energy_above_hull_meV_per_atom": 0, "magnetic_order": "none"}, "run_times": {"this_property": ["r²SCAN single point with band energies, 6 runs (60 atoms, 12 k-points): from 23 s (bands at 21 k-points) to 4.0 min (bands at 320 k-points) on 16 vCPUs (AMD EPYC), summing to 13 min.", "BoltzTraP2, band interpolation and Boltzmann transport (60 atoms, 29 bands, 505 irreducible k-points): 13 s on 4 vCPUs (AMD EPYC).", "Together these used 3.4 vCPU-hours."]}}